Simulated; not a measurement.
{"material": "C2/c LuNbO₄(110) on P2₁3 FeSi(100)", "family": "junctions of semiconductors and insulators", "design": {"substrate": "FeSi", "film": "LuNbO4", "fit": 1}, "method": "One abrupt interface between two stoichiometric slabs in vacuum, at 0 K, with the film strained to the substrate. Indices are on the axes of each space group's standard setting. Each crystal was relaxed beforehand in r²SCAN+rVV10 in VASP. The learned potential PET-MAD ranked its faces and endings, and with D3 chose the arrangement, and but for magnetic metals and some other magnets set the film's thinning and inner displacements and each slab's far face, which DFT holds as they are. r²SCAN+rVV10 in our DFT code (PAW, 480 eV, dipole correction) relaxed up to 6 Å on each side of the interface, and the same atoms of each slab alone, for up to three pairs of endings. The values are those of the pair with the highest work of separation less the cost of its two cuts, which is the potential's less what the bare slabs gain in DFT. Band edges are those of the unstrained bulk crystals in HSE06, plus any spin–orbit shift from r²SCAN in VASP, lined up by the atoms' potentials in each slab's middle, and followed to the interface along any field there.", "check_against_measurements": {"summary": "The valence offsets were compared with published measurements on 103 pairs, whatever face was measured, and the conduction offsets on 40, many of them derived from measured gaps. They were 0.91 and 0.93 eV off (root mean square). Half of the valence offsets were within 0.38 eV, but 19 missed by over 1 eV, and the worst by 3.9 eV. Sorted afterwards, those with a face that is said to be made neutral by a partly filled plane, or with a warning of a field, did no better than predicting no change, and those with a gap of over 6 eV were about 1.2 eV off. The work and the dipole are unchecked. About a fifth of the library was added after this comparison: most of its magnets, ordered alloys and semimetals, every crystal of over 24 atoms, and those with Pr, Nd or a noble gas.", "properties": {"valence offset": {"bar": "missed, with a mean error in a change of 0.92 eV, against a bar of 0.35 and 1.76 for predicting no change", "least_change_taken_as_resolved": "0.95 eV"}, "conduction offset": {"bar": "missed, with a mean error in a change of 0.70 eV, against a bar of 0.35 and 1.42 for predicting no change", "least_change_taken_as_resolved": "0.95 eV"}}}, "known_limit": "Where our DFT code holds a lanthanide's 4f shell in the core, it uses pslibrary's PAW files with an added f projector. That projector was set by agreement with VASP, so a repeat in VASP isn't wholly independent.", "warnings": ["FeSi is taken to have no magnetic order, and so has no spin here, whether or not r²SCAN would give it a moment.", "The 4f electrons of Lu are held in the core, as for a trivalent atom, by pslibrary's PAW files with an added f projector that was set by agreement with VASP.", "Nothing tests how far the two crystals would react in time, or whether this interface could be grown. Other faces, endings or oxygen contents can give very different values."], "caution": "Some of these results are doubtful; see the notes after them.", "substrate": {"formula": "FeSi", "space_group": "P2_13", "lattice_lengths_A": [4.399, 4.399, 4.399], "face": "(100)", "cells_in_the_ending": 1, "outer_planes_before_relaxing": "FeSi, FeSi at 0.9 Å, FeSi at 2.2 Å", "on_the_relaxed_bare_face": "each element's outermost atom lies at a depth of 0.0 Å for Si and 0.0 Å for Fe", "hse06_gap_eV": 1.46, "r2scan_rvv10_gap_without_spin_orbit_coupling_eV": 0.33, "spin_orbit_coupling_included": false, "bare_ionisation_energy_eV": 5.31, "bare_electron_affinity_eV": 3.86}, "film": {"formula": "LuNbO4", "space_group": "C2/c", "lattice_lengths_A": [6.954, 10.71, 5.019], "face": "(110)", "cells_in_the_ending": 1, "outer_planes_before_relaxing": "LuO, O₂ at 0.6 Å, Nb at 1.3 Å, O at 1.6 Å", "on_the_relaxed_bare_face": "each element's outermost atom lies at a depth of 0.0 Å for O, 0.5 Å for Lu and 1.2 Å for Nb", "note": "The lattice lengths are the unstrained crystal's, and the bare levels the strained film's.", "hse06_gap_eV": 5.2, "r2scan_rvv10_gap_without_spin_orbit_coupling_eV": 4.1, "spin_orbit_coupling_included": true, "bare_ionisation_energy_eV": 6.52, "bare_electron_affinity_eV": 1.32}, "fit": "2 cells of LuNbO₄(110) on 3 of FeSi(100), with [1-10] along [011], in 58.0 Å² and 228 atoms; the film is strained by +1.5% and −4.1% in the plane and +1.3% along its normal", "values": {"valence_offset_eV": -2.46, "conduction_offset_eV": 1.29, "work_of_separation_J_per_m2": 1.43, "shortest_distance_across_A": 1.93, "interface_dipole_eV": -1.25, "alignment": "straddling (type I), with the lower conduction edge in FeSi and the higher valence edge in FeSi"}, "standard_errors": {}, "definitions": {"valence_offset_eV": "The film's valence edge less the substrate's.", "conduction_offset_eV": "The film's conduction edge less the substrate's.", "work_of_separation_J_per_m2": "The energy to part the interface into two relaxed slabs, with the film still strained.", "shortest_distance_across_A": "The shortest distance between an atom of the substrate and one of the film.", "interface_dipole_eV": "How far joining raises the film's levels against the substrate's, from where a common vacuum level puts them."}, "search": ["the learned potential PET-MAD, with D3's dispersion, relaxed 32 placings, and has a work of separation of 1.68 J/m² for this one", "FeSi ends, before relaxing and in one cell of its face, in FeSi, FeSi at 0.9 Å, FeSi at 2.2 Å", "LuNbO₄ ends, before relaxing and in one cell of its face, in LuO, O₂ at 0.6 Å, Nb at 1.3 Å, O at 1.6 Å"], "other_endings": [], "bonding": "shortest distance across 1.93 Å (O–Fe, the film's atom first); contacts within 1.17 times their covalent radii and 0.7 Å of both atoms' shortest: O–Fe 5.2 per nm² at 1.93–2.01 Å, Lu–Fe 3.4 per nm² at 3.19–3.29 Å, Lu–Si 10.3 per nm² at 3.20–3.36 Å", "structure": {"cell_A": [[4.399, 4.399, 0.0], [-8.797, 4.399, 0.0], [0.0, 0.0, 56.0]], "symbols": "Fe Si Si Fe Fe Si Si Fe Fe Si Si Fe Fe Si Si Fe Fe Si Si Fe Fe Si Si Fe Fe Si Si Fe Fe Si Si Fe Fe Si Si Fe Fe Si Si Fe Fe Si Si Fe Fe Si Si Fe Fe Si Si Fe Fe Si Si Fe Fe Si Si Fe Fe Si Si Fe Fe Si Si Fe Fe Si Si Fe Fe Si Si Fe Fe Si Si Fe Fe Si Si Fe Fe Si Si Fe Fe Si Si Fe Fe Si Si Fe Fe Si Si Fe Fe Si Si Fe Fe Si Si Fe Fe Si Si Fe Fe Si Si Fe Fe Si Si Fe Fe Si Si Fe Fe Si Si Fe Fe Si Si Fe O Lu O O Nb O O Nb O O Lu O O Lu O O Nb O O Nb O O Lu O O Lu O O Nb O O Nb O O Lu O O Lu O O Nb O O Nb O O Lu O O Lu O O Nb O O Nb O O Lu O O Lu O O Nb O O Nb O O Lu O O Lu O O Nb O O Nb O O Lu O O Lu O O Nb O O Nb O O Lu O", "substrate_atoms": 132, "positions_from_the_learned_potential_A": [[-2.71, 7.01, 6.68], [-0.51, 6.18, 6.65], [-2.6, 4.8, 7.31], [-4.86, 3.94, 7.52], [-3.92, 6.09, 8.76], [-1.79, 7.0, 8.79], [-4.0, 8.39, 9.62], [-1.71, 4.89, 9.71], [-2.69, 7.09, 10.91], [-0.41, 6.2, 11.01], [-2.6, 4.8, 11.8], [-4.9, 3.9, 11.9], [-3.9, 6.1, 13.1], [-1.8, 7.0, 13.2], [-4.0, 8.4, 14.0], [-1.7, 4.9, 14.1], [-2.7, 7.09, 15.3], [-0.4, 6.2, 15.4], [-2.6, 4.8, 16.2], [-4.9, 3.9, 16.3], [-3.9, 6.1, 17.5], [-1.8, 7.0, 17.6], [-4.0, 8.4, 18.4], [-1.7, 4.9, 18.49], [-2.7, 7.09, 19.7], [-0.4, 6.2, 19.8], [-2.6, 4.8, 20.6], [-4.9, 3.9, 20.69], [-3.9, 6.1, 21.9], [-1.8, 7.0, 22.0], [-4.0, 8.4, 22.8], [-1.7, 4.9, 22.89], [-2.7, 7.09, 24.1], [-0.4, 6.2, 24.19], [-2.61, 4.8, 24.99], [-4.89, 3.9, 25.09], [-3.9, 6.09, 26.28], [-1.8, 6.99, 26.37], [-4.03, 8.36, 27.19], [-1.73, 4.88, 27.26], [-2.69, 7.03, 28.45], [-0.43, 6.16, 28.67], [-2.74, 4.8, 29.4], [-5.12, 3.95, 29.44], [1.69, 2.61, 6.68], [-4.91, 6.18, 6.65], [-7.0, 4.8, 7.31], [3.94, 3.94, 7.52], [0.48, 1.69, 8.76], [-6.19, 7.0, 8.79], [0.4, 3.99, 9.62], [-6.11, 4.89, 9.71], [1.71, 2.69, 10.91], [-4.81, 6.2, 11.01], [-7.0, 4.8, 11.8], [3.9, 3.9, 11.9], [0.5, 1.7, 13.1], [2.6, 2.6, 13.2], [0.4, 4.0, 14.0], [-6.1, 4.9, 14.1], [1.7, 2.7, 15.3], [-4.8, 6.2, 15.4], [-7.0, 4.8, 16.2], [3.9, 3.9, 16.3], [0.5, 1.7, 17.5], [2.6, 2.6, 17.6], [0.4, 4.0, 18.4], [-6.1, 4.9, 18.49], [1.7, 2.7, 19.7], [-4.8, 6.2, 19.8], [-7.0, 4.8, 20.6], [3.9, 3.9, 20.69], [0.5, 1.7, 21.9], [2.6, 2.6, 22.0], [0.4, 4.0, 22.8], [-6.1, 4.9, 22.89], [1.7, 2.7, 24.1], [-4.8, 6.2, 24.19], [-7.01, 4.8, 24.99], [3.91, 3.91, 25.07], [0.49, 1.7, 26.29], [2.6, 2.61, 26.36], [0.38, 4.0, 27.24], [-6.1, 4.91, 27.22], [1.76, 2.68, 28.44], [-4.79, 6.17, 28.73], [-7.18, 4.9, 29.21], [3.88, 4.02, 29.4], [-2.71, 2.61, 6.68], [-0.51, 1.78, 6.65], [1.8, 4.8, 7.31], [-0.46, 3.94, 7.52], [0.48, 6.09, 8.76], [-1.79, 2.6, 8.79], [-4.0, 3.99, 9.62], [2.69, 4.89, 9.71], [-2.69, 2.69, 10.91], [-0.41, 1.8, 11.01], [1.8, 4.8, 11.8], [-0.5, 3.9, 11.9], [0.5, 6.1, 13.1], [-1.8, 2.6, 13.2], [-4.0, 4.0, 14.0], [2.7, 4.9, 14.1], [-2.7, 2.7, 15.3], [-0.4, 1.8, 15.4], [1.8, 4.8, 16.2], [-0.5, 3.9, 16.3], [0.5, 6.1, 17.5], [-1.8, 2.6, 17.6], [-4.0, 4.0, 18.4], [2.7, 4.9, 18.49], [-2.7, 2.7, 19.7], [-0.4, 1.8, 19.8], [1.8, 4.8, 20.6], [-0.5, 3.9, 20.69], [0.5, 6.1, 21.9], [-1.8, 2.6, 22.0], [-4.0, 4.0, 22.8], [2.7, 4.9, 22.89], [-2.7, 2.7, 24.1], [-0.4, 1.8, 24.19], [1.79, 4.8, 24.99], [-0.49, 3.91, 25.09], [0.49, 6.11, 26.3], [-1.81, 2.62, 26.39], [-4.02, 3.99, 27.24], [2.69, 4.92, 27.22], [-2.7, 2.68, 28.51], [-0.42, 1.82, 28.64], [1.73, 4.88, 29.31], [-0.44, 3.97, 29.45], [-5.14, 7.28, 49.35], [1.58, 3.45, 48.8], [0.06, 1.88, 48.73], [-7.05, 4.3, 48.35], [-1.64, 2.49, 48.11], [2.15, 5.15, 47.65], [2.08, 2.6, 47.02], [-7.52, 5.31, 46.8], [-4.22, 7.87, 46.46], [-0.3, 1.52, 45.93], [2.59, 4.28, 45.59], [-6.33, 4.63, 45.55], [1.66, 2.67, 44.34], [-0.63, 3.0, 44.31], [-2.13, 1.32, 43.91], [-4.87, 8.18, 43.61], [-6.01, 6.26, 43.13], [-6.77, 4.62, 42.79], [-0.05, 2.07, 42.39], [-0.83, 0.44, 42.04], [2.43, 2.92, 41.56], [1.89, 5.38, 41.27], [0.4, 3.68, 40.86], [-4.09, 8.48, 40.79], [-0.53, 2.04, 39.69], [-5.02, 6.84, 39.61], [-6.52, 5.14, 39.21], [1.74, 3.21, 38.91], [0.6, 1.28, 38.43], [-4.56, 8.44, 38.09], [-2.24, 1.49, 37.68], [1.38, 4.26, 37.34], [0.24, 2.34, 36.86], [-6.89, 4.8, 36.54], [-4.0, 7.5, 36.16], [2.5, 3.49, 36.04], [-4.9, 5.89, 34.91], [1.61, 1.8, 34.83], [0.09, 0.12, 34.46], [-0.38, 2.62, 34.19], [2.82, 5.11, 33.8], [2.11, 3.45, 33.3], [-6.84, 5.26, 32.75], [-2.9, 7.9, 32.27], [-1.8, 1.74, 32.24], [-4.52, 8.42, 31.31], [-6.17, 6.89, 31.46], [0.3, 3.22, 31.14], [-2.94, 2.89, 49.35], [-5.02, 3.45, 48.8], [-2.14, 6.28, 48.73], [-0.45, 4.3, 48.35], [-3.84, 6.89, 48.11], [-4.45, 5.15, 47.65], [-4.52, 2.6, 47.02], [-0.92, 5.31, 46.8], [-2.03, 3.47, 46.46], [-2.5, 5.91, 45.93], [-4.01, 4.28, 45.59], [0.27, 4.63, 45.55], [-4.94, 2.67, 44.34], [-2.82, 7.4, 44.31], [-4.33, 5.72, 43.91], [-2.67, 3.79, 43.61], [0.59, 6.26, 43.13], [-0.17, 4.62, 42.79], [-2.25, 6.46, 42.39], [-3.03, 4.84, 42.04], [-4.16, 2.92, 41.56], [-4.71, 5.38, 41.27], [-6.2, 3.68, 40.86], [-1.89, 4.08, 40.79], [-2.73, 6.44, 39.69], [-2.83, 2.44, 39.61], [0.08, 5.14, 39.21], [-4.86, 3.21, 38.91], [-1.6, 5.68, 38.43], [-2.36, 4.04, 38.09], [-4.44, 5.88, 37.68], [-5.22, 4.26, 37.34], [-1.96, 6.74, 36.86], [-0.28, 4.83, 36.59], [-1.76, 3.12, 36.18], [-4.07, 3.49, 36.11], [-2.73, 1.5, 35.0], [-0.61, 6.28, 34.89], [-2.05, 4.59, 34.55], [-2.56, 7.02, 33.96], [-3.7, 5.12, 33.7], [-4.47, 3.47, 33.4], [-0.03, 5.34, 32.9], [-0.76, 3.65, 32.6], [-4.18, 6.18, 32.19], [-2.44, 4.25, 31.97], [-3.74, 2.53, 31.55], [-5.86, 3.16, 31.13]], "relaxed_positions_A": [[-2.71, 7.01, 6.68], [-0.51, 6.18, 6.65], [-2.6, 4.8, 7.31], [-4.86, 3.94, 7.52], [-3.92, 6.09, 8.76], [-1.79, 7.0, 8.79], [-4.0, 8.39, 9.62], [-1.71, 4.89, 9.71], [-2.69, 7.09, 10.91], [-0.41, 6.2, 11.01], [-2.6, 4.8, 11.8], [-4.9, 3.9, 11.9], [-3.9, 6.1, 13.1], [-1.8, 7.0, 13.2], [-4.0, 8.4, 14.0], [-1.7, 4.9, 14.1], [-2.7, 7.09, 15.3], [-0.4, 6.2, 15.4], [-2.6, 4.8, 16.2], [-4.9, 3.9, 16.3], [-3.9, 6.1, 17.5], [-1.8, 7.0, 17.6], [-4.0, 8.4, 18.4], [-1.7, 4.9, 18.49], [-2.7, 7.09, 19.7], [-0.4, 6.2, 19.8], [-2.6, 4.8, 20.6], [-4.9, 3.9, 20.69], [-3.9, 6.1, 21.9], [-1.8, 7.0, 22.0], [-4.0, 8.4, 22.8], [-1.7, 4.9, 22.89], [-2.7, 7.09, 24.1], [-0.4, 6.2, 24.19], [-2.61, 4.79, 25.0], [-4.89, 3.9, 25.08], [-3.9, 6.09, 26.29], [-1.8, 7.0, 26.38], [-4.01, 8.38, 27.21], [-1.72, 4.89, 27.26], [-2.68, 7.02, 28.46], [-0.43, 6.15, 28.66], [-2.7, 4.78, 29.37], [-5.08, 3.94, 29.48], [1.69, 2.61, 6.68], [-4.91, 6.18, 6.65], [-7.0, 4.8, 7.31], [3.94, 3.94, 7.52], [0.48, 1.69, 8.76], [-6.19, 7.0, 8.79], [0.4, 3.99, 9.62], [-6.11, 4.89, 9.71], [1.71, 2.69, 10.91], [-4.81, 6.2, 11.01], [-7.0, 4.8, 11.8], [3.9, 3.9, 11.9], [0.5, 1.7, 13.1], [2.6, 2.6, 13.2], [0.4, 4.0, 14.0], [-6.1, 4.9, 14.1], [1.7, 2.7, 15.3], [-4.8, 6.2, 15.4], [-7.0, 4.8, 16.2], [3.9, 3.9, 16.3], [0.5, 1.7, 17.5], [2.6, 2.6, 17.6], [0.4, 4.0, 18.4], [-6.1, 4.9, 18.49], [1.7, 2.7, 19.7], [-4.8, 6.2, 19.8], [-7.0, 4.8, 20.6], [3.9, 3.9, 20.69], [0.5, 1.7, 21.9], [2.6, 2.6, 22.0], [0.4, 4.0, 22.8], [-6.1, 4.9, 22.89], [1.7, 2.7, 24.1], [-4.8, 6.2, 24.19], [-7.0, 4.8, 25.0], [3.91, 3.91, 25.08], [0.5, 1.71, 26.29], [2.6, 2.61, 26.37], [0.4, 4.0, 27.24], [-6.1, 4.91, 27.22], [1.76, 2.67, 28.45], [-4.8, 6.17, 28.69], [-7.14, 4.89, 29.22], [3.92, 4.02, 29.47], [-2.71, 2.61, 6.68], [-0.51, 1.78, 6.65], [1.8, 4.8, 7.31], [-0.46, 3.94, 7.52], [0.48, 6.09, 8.76], [-1.79, 2.6, 8.79], [-4.0, 3.99, 9.62], [2.69, 4.89, 9.71], [-2.69, 2.69, 10.91], [-0.41, 1.8, 11.01], [1.8, 4.8, 11.8], [-0.5, 3.9, 11.9], [0.5, 6.1, 13.1], [-1.8, 2.6, 13.2], [-4.0, 4.0, 14.0], [2.7, 4.9, 14.1], [-2.7, 2.7, 15.3], [-0.4, 1.8, 15.4], [1.8, 4.8, 16.2], [-0.5, 3.9, 16.3], [0.5, 6.1, 17.5], [-1.8, 2.6, 17.6], [-4.0, 4.0, 18.4], [2.7, 4.9, 18.49], [-2.7, 2.7, 19.7], [-0.4, 1.8, 19.8], [1.8, 4.8, 20.6], [-0.5, 3.9, 20.69], [0.5, 6.1, 21.9], [-1.8, 2.6, 22.0], [-4.0, 4.0, 22.8], [2.7, 4.9, 22.89], [-2.7, 2.7, 24.1], [-0.4, 1.8, 24.19], [1.79, 4.8, 25.0], [-0.49, 3.9, 25.09], [0.49, 6.11, 26.3], [-1.81, 2.63, 26.4], [-4.01, 3.98, 27.24], [2.7, 4.92, 27.23], [-2.71, 2.64, 28.53], [-0.41, 1.82, 28.63], [1.78, 4.83, 29.31], [-0.4, 3.95, 29.49], [-5.15, 7.32, 49.37], [1.56, 3.49, 48.82], [0.05, 1.92, 48.75], [-7.06, 4.34, 48.37], [-1.65, 2.53, 48.13], [2.13, 5.19, 47.67], [2.06, 2.64, 47.04], [-7.53, 5.35, 46.82], [-4.24, 7.91, 46.47], [-0.32, 1.56, 45.94], [2.58, 4.32, 45.61], [-6.34, 4.67, 45.57], [1.65, 2.71, 44.36], [-0.64, 3.04, 44.33], [-2.14, 1.36, 43.93], [-4.88, 8.22, 43.63], [-6.02, 6.3, 43.15], [-6.78, 4.66, 42.81], [-0.06, 2.11, 42.41], [-0.84, 0.48, 42.06], [2.42, 2.96, 41.58], [1.88, 5.42, 41.29], [0.39, 3.72, 40.88], [-4.1, 8.52, 40.81], [-0.54, 2.08, 39.71], [-5.04, 6.88, 39.63], [-6.53, 5.18, 39.23], [1.73, 3.25, 38.93], [0.59, 1.32, 38.45], [-4.57, 8.48, 38.11], [-2.25, 1.53, 37.7], [1.37, 4.3, 37.36], [0.23, 2.38, 36.88], [-6.91, 4.83, 36.57], [-4.01, 7.53, 36.19], [2.48, 3.52, 36.06], [-4.92, 5.93, 34.96], [1.6, 1.82, 34.87], [0.06, 0.18, 34.57], [-0.39, 2.67, 34.29], [2.79, 5.11, 33.89], [2.09, 3.45, 33.36], [-6.88, 5.27, 32.78], [-2.89, 7.91, 32.25], [-1.79, 1.74, 32.33], [-4.58, 8.4, 31.38], [-6.19, 6.91, 31.52], [0.31, 3.21, 31.2], [-2.95, 2.93, 49.37], [-5.04, 3.49, 48.82], [-2.15, 6.32, 48.75], [-0.46, 4.34, 48.37], [-3.85, 6.93, 48.13], [-4.46, 5.19, 47.67], [-4.53, 2.64, 47.04], [-0.93, 5.35, 46.82], [-2.04, 3.51, 46.47], [-2.52, 5.95, 45.94], [-4.02, 4.32, 45.61], [0.26, 4.67, 45.57], [-4.95, 2.71, 44.36], [-2.84, 7.44, 44.33], [-4.34, 5.76, 43.93], [-2.68, 3.83, 43.63], [0.58, 6.3, 43.15], [-0.19, 4.66, 42.81], [-2.26, 6.5, 42.41], [-3.04, 4.88, 42.06], [-4.18, 2.96, 41.58], [-4.72, 5.42, 41.29], [-6.21, 3.72, 40.88], [-1.9, 4.12, 40.81], [-2.74, 6.48, 39.71], [-2.84, 2.48, 39.63], [0.06, 5.18, 39.23], [-4.87, 3.25, 38.93], [-1.61, 5.72, 38.45], [-2.38, 4.08, 38.11], [-4.45, 5.92, 37.7], [-5.23, 4.3, 37.36], [-1.97, 6.78, 36.88], [-0.3, 4.86, 36.63], [-1.77, 3.16, 36.21], [-4.08, 3.52, 36.15], [-2.75, 1.53, 35.07], [-0.62, 6.32, 34.93], [-2.07, 4.66, 34.65], [-2.56, 7.06, 33.97], [-3.7, 5.16, 33.76], [-4.45, 3.49, 33.48], [-0.01, 5.37, 32.97], [-0.74, 3.66, 32.67], [-4.18, 6.18, 32.21], [-2.43, 4.25, 32.08], [-3.71, 2.56, 31.67], [-5.77, 3.17, 31.2]], "largest_force_eV_per_A": 0.071}, "notes_on_the_results": {"warnings": ["Alone, the slab of FeSi has states deep in its gap, as a face that isn't fully reconstructed does. Its bare levels, the dipole and the work may therefore be far from a real surface's, and so may the line-up where the crystals hardly bond.", "The joined cell has next to no gap in r²SCAN, so the offsets depend on how the states there are filled."]}, "run_times": ["structure search with the learned potential PET-MAD and D3 (228 atoms): 599 s on 16 vCPUs (AMD EPYC).", "r²SCAN+rVV10 potentials and edges of a bulk crystal in our DFT code (8 atoms): 6 s on 16 vCPUs (AMD EPYC).", "HSE06 band edges of a bulk crystal in our DFT code (8 atoms): 10 s on 16 vCPUs (AMD EPYC).", "r²SCAN+rVV10 potentials and edges of a bulk crystal in our DFT code (12 atoms): 8 s on 16 vCPUs (AMD EPYC).", "HSE06 band edges of a bulk crystal in our DFT code (12 atoms): 42 s on 16 vCPUs (AMD EPYC).", "r²SCAN+rVV10 relaxation of a slab in our DFT code, 3 runs (96 to 228 atoms): 467 to 16,151 s each on 16 vCPUs (Intel Xeon).", "r²SCAN+rVV10 single point of a slab in our DFT code, 2 runs (96 to 228 atoms): 180 to 5,890 s each on 16 vCPUs (Intel Xeon).", "r²SCAN+rVV10 relaxation of a slab in our DFT code (132 atoms): 303 s on 16 vCPUs (Intel Xeon).", "r²SCAN+rVV10 single point of a slab in our DFT code (132 atoms): 148 s on 16 vCPUs (Intel Xeon)."]}